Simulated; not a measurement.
{"series": "Core-level shifts of Cu in α-quartz SiO₂", "what_changes": "its site, its partner and the charge", "about": "These values are gathered from the members' own records, and the series may have further members that aren't given here. A pair of members is compared in the methods that have both. The methods disagree on it if two put it in opposite orders, each by more than any stated margin, and it's otherwise too close to tell if one is within that margin. Signs are counted likewise. A percentage is null where the mean size is within the margin. Agreement between methods doesn't show that they're right.", "quantities": [{"quantity": "its Cu 2p shift, against the line of Cu_i(+1) in the same crystal, in eV", "methods_and_checks": ["Each is a ΔSCF shift in VASP, with a whole core hole, on r²SCAN's structure in a cell of 144 sites, and is positive for a higher binding energy. A small v is a vacancy. This method missed its lab check: r²SCAN's shifts of hosts' atoms were a mean 56% off those measured for the same bonds at surfaces, at interfaces and in films, mostly too large at charged defects and too small at neutral ones, and its shifts of guests were 89% off. That of Si–H in silicon had the wrong sign, and no metal's line was checked."], "members": [{"member": "Al_Si–Cu_i(0)", "note": "The Cu has 4 O at 1.96 to 2.45 Å.", "r²SCAN": -1.45, "HSE06": -1.45, "PBEsol": -1.41}, {"member": "B_Si–Cu_i(0)", "note": "The Cu has 4 O at 2.00 to 2.41 Å and 1 B at 2.59 Å.", "r²SCAN": -1.61, "HSE06": -1.62, "PBEsol": -1.57}, {"member": "C_O–Cu_i(-1)", "note": "The Cu has 2 O at 1.79 to 1.87 Å.", "r²SCAN": -2.39, "HSE06": -2.45, "PBEsol": -2.32}, {"member": "C_Si–Cu_i(+1)", "note": "The Cu has 4 O at 2.06 to 2.14 Å and 1 C at 2.66 Å.", "r²SCAN": -0.49, "HSE06": -0.48, "PBEsol": -0.5}, {"member": "Ga_Si–Cu_i(0)", "note": "The Cu has 4 O at 1.98 to 2.41 Å.", "r²SCAN": -1.59, "HSE06": -1.6, "PBEsol": -1.56}, {"member": "Ge_Si–Cu_i(+1)", "note": "The Cu has 2 O at 1.92 Å.", "r²SCAN": -0.12, "HSE06": -0.12, "PBEsol": -0.12}, {"member": "Hf_Si–Cu_i(+1)", "note": "The Cu has 4 O at 2.05 to 2.14 Å.", "r²SCAN": -0.31, "HSE06": -0.32, "PBEsol": -0.28}, {"member": "Mg_Si–Cu_i(-1)", "note": "The Cu has 4 O at 1.98 to 2.53 Å.", "r²SCAN": -2.72, "HSE06": -2.74, "PBEsol": -2.64}, {"member": "N_O–Cu_i(0)", "note": "The Cu has 1 N at 1.84 Å and 1 O at 1.91 Å.", "r²SCAN": -1.24, "HSE06": -1.29, "PBEsol": -1.19}, {"member": "S_O–Cu_i(+1)", "note": "The Cu has 3 O at 1.97 to 2.30 Å and 1 S at 2.13 Å.", "r²SCAN": 0.0, "HSE06": -0.04, "PBEsol": 0.0}, {"member": "Sn_Si–Cu_i(+1)", "note": "The Cu has 2 O at 1.89 to 1.92 Å.", "r²SCAN": -0.12, "HSE06": -0.13, "PBEsol": -0.12}, {"member": "Zr_Si–Cu_i(+1)", "note": "The Cu has 4 O at 2.03 to 2.14 Å.", "r²SCAN": -0.33, "HSE06": -0.35, "PBEsol": -0.29}], "agreement": {"margin": 0.1, "all methods": {"on_each_member's_sign": {"agree": 11, "disagree": 0, "too_close_to_tell": 1}, "on_each_pair's_order": {"agree": 61, "disagree": 0, "too_close_to_tell": 5}}, "HSE06 against r²SCAN": {"on_each_member's_sign": {"agree": 11, "disagree": 0, "too_close_to_tell": 1}, "on_each_pair's_order": {"agree": 61, "disagree": 0, "too_close_to_tell": 5}, "mean_difference": -0.0183, "mean_absolute_difference_as_percent_of_the_mean_size": 1.9, "mean_absolute_difference_in_changes_between_members_as_percent_of_their_mean_size": 2.2}, "PBEsol against r²SCAN": {"on_each_member's_sign": {"agree": 11, "disagree": 0, "too_close_to_tell": 1}, "on_each_pair's_order": {"agree": 63, "disagree": 0, "too_close_to_tell": 3}, "mean_difference": 0.0308, "mean_absolute_difference_as_percent_of_the_mean_size": 3.2, "mean_absolute_difference_in_changes_between_members_as_percent_of_their_mean_size": 3.1}}}]}